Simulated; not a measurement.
{"property": "cleavage with guests", "host": "Ru", "host_structure": "hcp", "plane": "(0 0 0 1)", "guest": "Sn on Ru sites", "coverage": "3.95 per nm², which is 1 in 4 of the plane's own cells", "series": ["The cleavage of hcp Ru on (0 0 0 1), with guests on Ru sites, 1 in 4 cells", "The cleavage of hcp Ru on (0 0 0 1), with Sn on Ru sites"], "definition": "The guests lie in an ordered sheet at the cut. The work of separation is the energy to part the crystal at a cut, per unit area, and so is the sum of the two new faces' energies. The rigid one moves the two sides apart with no atom relaxed, and the traction is its slope with the opening. The relaxed work's change for each guest is the guest's energy on the new face less that in the crystal, which is the segregation energy in Rice and Wang's theory of embrittlement. A negative one weakens the crystal. The number of guests is fixed, as in a fast fracture, and every cell is neutral. The relaxed work takes them from their lowest form in the crystal to their lowest on a face, and the rigid one parts the crystal as it has relaxed around them. The rigid values are those of one cut. The cut one layer further along, or one that leaves the guests on the other half, can be weaker. Other defects of the same atoms in the crystal, such as an interstitial guest beside a vacancy, weren't searched, and may be lower. The z axis is the plane's normal, so a slab's upper face is (0 0 0 1).", "method": "r²SCAN in VASP 6.6.1 (a patched build), on 32 sites that are 17.0 Å thick, in a cell of 5.41 × 5.41 Å at 60°, with about 12.5 Å of vacuum once they're apart. The learned potential PET-MAD ranked the plane's cuts, of which r²SCAN's lowest was taken, and searched the clean faces for a reconstruction in this cell. It then relaxed the guest from the faces' outermost Ru sites, and from each sort of Ru site in the crystal, in 22 relaxations. r²SCAN relaxed the lowest forms, and every value and structure here is DFT's. In the crystal the plane's lattice and the cell's lean were held, and its height relaxed on the coarser mesh, so the traction at no opening isn't quite zero. The guest was given no moment of its own in its relaxations. In the guest's relaxations, the host's own atoms were given moments only on a face whose clean form has some. Proposed forms in which a layer peels off, or a whole dense plane of a clean face slides onto other sites, were left out, since in a metastable crystal they begin another phase. The slab's middle, with 8 of its atoms, was held as in the crystal. The rest was relaxed on 25 k-points, and the energy is on 75 k-points, with Methfessel–Paxton smearing of 0.16 eV and, where its faces differ, a dipole correction. A relaxation had that only if the slab has a gap and its two vacuum levels differ by over 1 eV. The closed cell has the same points in the plane, and its cut was opened by lengthening its third vector, with fewer points along that as it opens, which can move the curve's tail by up to 3% of the work. All values are from plane waves to 600 eV and the PAW datasets Ru_sv_GW and Sn_d_GW. Stresses were corrected for the basis's Pulay stress. Moments, parallel on each face, were tried on any d elements among the atoms that lose bonds. A magnetic state is given if it's over 4 meV lower, so where moments are just setting in, a traction can be too high by a few per cent of the peak. PBEsol, RPBE and r²SCAN+rVV10 repeated the key energies, and the traction at r²SCAN's peak, as single points on its structures, strained to their own lattices, but for r²SCAN+rVV10, which is on r²SCAN's. The other functionals had the starting moments of r²SCAN's magnetic states, and tried no others. Bader's charges are from critic2. Neighbours are listed out to 3.22 Å, or to 1.22 times the nearest one's distance if that is more, and gaps are those on the k-mesh. There is no spin–orbit coupling, zero-point motion or temperature.", "known_errors": "On the cases calculated so far, the main method missed its check against published measurements, most of them taken from abstracts or at second hand: against solutes' measured enthalpies of segregation to elements' surfaces, the sign was right in 63 of 69. The size was off by 85% (0.33 eV) at the median of 30, and typically 1.7 times the measured one, and the order was right in 87% of the pairs whose measurements differ by over 30%. In a few tests, a finer k-mesh, a thicker slab or single points in a second code, our DFT code, moved a guest's change in the relaxed work by about 0.01 eV, or under 1% of its cell's work. A harder search of 9 random cases moved none by over 0.01 eV. Those forms are included, but a face, or a guest on a site, may have a lower one too. The changes in the rigid work and the traction depend far more on the guest's form, and on how it lies to the cut: with N in AlN, two equally low forms give the first as 0.0 and −1.0 eV. ", "doubts": ["Some of these results are doubtful; see the notes after them."], "change_in_the_relaxed_work_eV_per_guest": {"r2SCAN": -2.29, "PBEsol": -2.33, "RPBE": -2.15, "r2SCAN+rVV10": -2.31}, "agreement_on_that_change": "The methods agree on the sign. They span 0.18 eV, or 8% of their mean size.", "change_in_the_relaxed_work_percent": {"r2SCAN": -25.2, "PBEsol": -24.3, "RPBE": -27.3, "r2SCAN+rVV10": -22.4}, "change_in_the_rigid_work_eV_per_guest": {"r2SCAN": -1.96, "PBEsol": -1.89, "RPBE": -1.73, "r2SCAN+rVV10": -2.01}, "change_in_the_peak_traction_percent": {"r2SCAN": -16.8, "PBEsol": -16.6, "RPBE": -17.7, "r2SCAN+rVV10": -16.0}, "agreement_on_the_traction's_change": "The methods agree on the sign. They span 1.7 percentage points, or 10% of their mean size.", "relaxed_work_of_separation_J_per_m2": {"with_guests": {"r2SCAN": 4.29, "PBEsol": 4.63, "RPBE": 3.54, "r2SCAN+rVV10": 5.07}, "clean": {"r2SCAN": 5.74, "PBEsol": 6.12, "RPBE": 4.87, "r2SCAN+rVV10": 6.53}}, "peak_traction_GPa": {"with_guests": {"r2SCAN": 33.0, "PBEsol": 35.1, "RPBE": 28.7, "r2SCAN+rVV10": 35.3}, "clean": {"r2SCAN": 39.6, "PBEsol": 42.1, "RPBE": 34.9, "r2SCAN+rVV10": 42.0}}, "cut": {"bonds_broken_in_the_cell": "12 Ru–Ru of 2.64 Å", "outermost_atoms": "4 Ru on both faces", "gap_between_its_atomic_planes_ang": 2.13}, "perfect_crystal_r2SCAN": {"space_group": "P6_3/mmc (194)", "conventional_cell_to_which_the_indices_refer": {"a_ang": 2.704, "c_ang": 4.26, "gamma": 120.0}, "atoms": [{"element": "Ru", "neighbours_ang": "6 Ru at 2.641, 6 Ru at 2.704", "bader_charge_e": 0.0}]}, "guest_in_the_crystal_r2SCAN": {"distance_from_the_cut's_middle_ang": 1.12, "neighbours_ang": "6 Ru at 2.704, 6 Ru at 2.753", "bader_charge_e": 0.75, "expansion_along_the_normal_on_the_coarser_mesh_ang": 0.11, "that_on_the_finer_mesh_estimated_from_its_remaining_stress_ang": 0.16, "starts_on_the_coarser_mesh": [{"start": "one of the search's", "ended": "as the one given"}], "structure": {"cell_ang": [[5.408, 0.0, 0.0], [2.704, 4.684, 0.0], [0.0, 0.0, 17.147]], "atoms_ang": ["Ru -1.352 -0.813 1.173", "Ru -1.352 0.781 3.234", "Ru -1.352 -0.779 5.379", "Ru -1.352 0.781 7.502", "Ru -1.352 -0.779 9.625", "Ru -1.352 0.781 11.770", "Ru -1.352 -0.813 13.831", "Ru 0.028 1.578 1.173", "Ru -0.016 3.132 3.265", "Ru -0.001 1.561 5.379", "Ru -0.004 3.125 7.502", "Ru -0.001 1.561 9.625", "Ru -0.016 3.132 11.739", "Ru 0.028 1.578 13.831", "Ru -0.018 3.133 16.076", "Ru 1.352 -0.781 1.070", "Ru 1.352 0.762 3.265", "Ru 1.352 -0.781 5.371", "Ru 1.352 0.776 7.502", "Ru 1.352 -0.781 9.633", "Ru 1.352 0.762 11.739", "Ru 1.352 -0.781 13.934", "Ru 1.352 0.760 16.076", "Ru 2.676 1.578 1.173", "Ru 2.721 3.132 3.265", "Ru 2.705 1.561 5.379", "Ru 2.708 3.125 7.502", "Ru 2.705 1.561 9.625", "Ru 2.721 3.132 11.739", "Ru 2.676 1.578 13.831", "Ru 2.722 3.133 16.076", "Sn -1.352 0.781 16.076"]}}, "guest_on_a_face_r2SCAN": {"face": "upper", "height_over_the_host's_outermost_atom_ang": 0.58, "neighbours_ang": "6 Ru at 2.766, 3 Ru at 3.061", "bader_charge_e": 0.43, "work_function_eV": {"upper_face": 4.58, "lower_face": 5.0}, "starts_on_the_coarser_mesh": [{"start": "one of the search's", "ended": "as the one given"}], "structure": {"cell_ang": [[5.408, 0.0, 0.0], [2.704, 4.684, 0.0], [0.0, 0.0, 27.4]], "atoms_ang": ["Ru -1.352 -0.782 6.334", "Ru -1.352 0.781 8.385", "Ru -1.352 -0.782 10.513", "Ru -1.352 0.781 12.641", "Ru -1.352 -0.780 14.771", "Ru -1.352 0.781 16.885", "Ru -1.352 -0.752 19.005", "Ru 0.002 1.562 6.334", "Ru -0.001 3.123 8.375", "Ru 0.001 1.562 10.513", "Ru 0.000 3.123 12.641", "Ru 0.000 1.561 14.771", "Ru -0.001 3.123 16.892", "Ru -0.025 1.547 19.005", "Ru 0.007 3.119 21.073", "Ru 1.352 -0.780 6.340", "Ru 1.352 0.779 8.375", "Ru 1.352 -0.780 10.519", "Ru 1.352 0.781 12.641", "Ru 1.352 -0.780 14.771", "Ru 1.352 0.779 16.892", "Ru 1.352 -0.780 19.026", "Ru 1.352 0.788 21.073", "Ru 2.703 1.562 6.334", "Ru 2.706 3.123 8.375", "Ru 2.704 1.562 10.513", "Ru 2.704 3.123 12.641", "Ru 2.704 1.561 14.771", "Ru 2.706 3.123 16.892", "Ru 2.729 1.547 19.005", "Ru 2.698 3.119 21.073", "Sn -1.352 0.781 21.654"]}}, "clean_slab_r2SCAN": {"work_function_eV": 4.99, "largest_move_from_the_crystal's_sites_ang": 0.09}, "rigid_opening_with_guests_r2SCAN": {"columns": ["opening_ang", "energy_J_per_m2", "traction_GPa", "largest_moment_muB"], "rows": ["0 | 0.0 | -0.5 | –", "0.25 | 0.406 | 27.4 | –", "0.45 | 1.02 | 32.8 | –", "0.49 | 1.151 | 33.0 | –", "0.65 | 1.665 | 31.7 | 0.38", "0.9 | 2.404 | 27.3 | 0.52", "1.4 | 3.485 | 16.4 | 0.65", "2.2 | 4.3 | 5.73 | 0.67", "apart | 4.679 | – | 0.64"]}, "rigid_opening_clean_r2SCAN": {"columns": ["opening_ang", "energy_J_per_m2", "traction_GPa"], "rows": ["0 | 0.0 | 0.15", "0.25 | 0.514 | 33.9", "0.45 | 1.261 | 39.5", "0.5 | 1.456 | 39.6", "0.65 | 2.04 | 38.6", "0.9 | 2.95 | 34.0", "1.4 | 4.334 | 21.6", "2.2 | 5.421 | 7.57", "apart | 5.916 | –"]}, "notes_on_the_results": {"doubts": ["From either of two starts, a single point for PBEsol's value kept under half the moments of the state that it repeats, so it may be another magnetic state's.", "r²SCAN gave the host's atoms at the faces moments of up to 0.64 μB, though the crystal isn't a magnet. It tends to overstate metals' magnetism."]}, "run_times": ["r²SCAN relaxation of the crystal, in VASP (2 atoms): 491 s on 16 vCPUs (AMD EPYC).", "a search of cuts and their faces on the learned potential PET-MAD (8 atoms): 147 s on 16 vCPUs (AMD EPYC).", "r²SCAN relaxation of a slab, in VASP (8 atoms): 353 s on 16 vCPUs (AMD EPYC).", "r²SCAN trial of moments, in VASP (8 atoms): 485 s on 16 vCPUs (AMD EPYC).", "r²SCAN relaxation of a slab, from a shake, in VASP (8 atoms): 817 s on 16 vCPUs (AMD EPYC).", "a search of faces in a wider cell on the learned potential PET-MAD (32 atoms): 318 s on 16 vCPUs (AMD EPYC).", "r²SCAN relaxation of a slab, in VASP, 2 runs (32 atoms): 569 to 1,262 s each on 32 vCPUs (AMD EPYC).", "r²SCAN trial of moments, in VASP (32 atoms): 3,075 s on 32 vCPUs (AMD EPYC).", "r²SCAN relaxation of a slab, from a shake, in VASP (32 atoms): 7,187 s on 32 vCPUs (AMD EPYC).", "a search of a guest's sites on the learned potential PET-MAD (32 atoms): 86 s on 16 vCPUs (AMD EPYC).", "r²SCAN single point of the closed cell, in VASP, 3 runs (32 atoms): 388 to 993 s each on 32 vCPUs (AMD EPYC, Intel Xeon).", "r²SCAN single point of a slab, in VASP, 4 runs (32 atoms): 1,122 to 4,634 s each on 32 vCPUs (AMD EPYC).", "r²SCAN single point of a partly opened cut, in VASP, 14 runs (32 atoms): 675 to 7,114 s each on 32 vCPUs (AMD EPYC, Intel Xeon).", "PBEsol relaxation of the crystal, in VASP (2 atoms): 73 s on 16 vCPUs (AMD EPYC).", "PBEsol single point of the closed cell, in VASP, 2 runs (32 atoms): 603 to 671 s each on 32 vCPUs (AMD EPYC).", "PBEsol single point of a slab, in VASP, 5 runs (32 atoms): 513 to 2,639 s each on 32 vCPUs (AMD EPYC).", "PBEsol single point of a partly opened cut, in VASP, 2 runs (32 atoms): 635 to 1,485 s each on 32 vCPUs (AMD EPYC).", "RPBE relaxation of the crystal, in VASP (2 atoms): 80 s on 16 vCPUs (AMD EPYC).", "RPBE single point of the closed cell, in VASP, 2 runs (32 atoms): 591 to 825 s each on 32 vCPUs (AMD EPYC).", "RPBE single point of a slab, in VASP, 5 runs (32 atoms): 513 to 3,045 s each on 32 vCPUs (AMD EPYC, Intel Xeon).", "RPBE single point of a partly opened cut, in VASP, 2 runs (32 atoms): 788 to 1,082 s each on 32 vCPUs (AMD EPYC).", "r²SCAN+rVV10 single point of the closed cell, in VASP, 2 runs (32 atoms): 766 to 1,224 s each on 32 vCPUs (AMD EPYC).", "r²SCAN+rVV10 single point of a slab, in VASP, 4 runs (32 atoms): 769 to 2,916 s each on 32 vCPUs (AMD EPYC).", "r²SCAN+rVV10 single point of a partly opened cut, in VASP, 2 runs (32 atoms): 1,159 to 1,291 s each on 32 vCPUs (Intel Xeon).", "r²SCAN relaxation of the crystal with its guest, in VASP (32 atoms): 2,120 s on 32 vCPUs (AMD EPYC)."]}